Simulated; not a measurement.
{"series": "Pairs of F on a site of O with a defect on a site of O in rock-salt MgO, at the charge 0", "what_changes": "the partner", "about": "These values are gathered from the members' own records, and the series may have further members that aren't given here. A pair of members is compared in the methods that have both. The methods disagree on it if two put it in opposite orders, each by more than any stated margin, and it's otherwise too close to tell if one is within that margin. Signs are counted likewise. A percentage is null where the mean size is within the margin. Agreement between methods doesn't show that they're right.", "quantities": [{"quantity": "the relaxation volume, in Å³", "methods_and_checks": ["Plane-wave PAW DFT, from supercells' stresses, with each method on its own lattice. Against measurements, and as a share of their mean size, HSE06 missed the volumes of 12 dopants in Si, Ge, GaAs and diamond by 20% on average, the pressure shifts of 16 levels in Si, Ge, GaAs and InP by 19%, and the traceless dipoles of 6 defects in Si and diamond by 26%, with every clear sign right. Most of those levels' shifts are largely the band's own. No other host was checked, and so no oxide or nitride."], "members": [{"member": "F on a site of O", "HSE06": 16.1, "DD-r²SCAN": 15.2, "r²SCAN": 15.9}, {"member": "N on a site of O", "HSE06": 5.4, "DD-r²SCAN": 5.1, "r²SCAN": 5.3}], "agreement": {"margin": 0.7, "all methods": {"on_each_member's_sign": {"agree": 2, "disagree": 0}, "on_each_pair's_order": {"agree": 1, "disagree": 0}}, "DD-r²SCAN against HSE06": {"on_each_member's_sign": {"agree": 2, "disagree": 0}, "on_each_pair's_order": {"agree": 1, "disagree": 0}, "mean_difference": -0.6, "mean_absolute_difference_as_percent_of_the_mean_size": 5.6, "mean_absolute_difference_in_changes_between_members_as_percent_of_their_mean_size": 5.6}, "r²SCAN against HSE06": {"on_each_member's_sign": {"agree": 2, "disagree": 0}, "on_each_pair's_order": {"agree": 1, "disagree": 0}, "mean_difference": -0.15, "mean_absolute_difference_as_percent_of_the_mean_size": 1.4, "mean_absolute_difference_in_changes_between_members_as_percent_of_their_mean_size": 0.9}}}]}